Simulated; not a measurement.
{"formula": "Ca2Bi3", "space_group": "Pnna", "property": "Bader charges", "method": {"name": "r²SCAN+rVV10, with Bader's analysis of the density", "program": "our DFT code", "known_error": "In our tests on over 100 crystals, our DFT code's and VASP's mean charges of an element differed by 0.01 e in the median, and by about 0.3 e at most, in perchlorates, where our DFT code's match a calculation with all the electrons."}, "notes": ["Sites are numbered by element in the order of the structure's list, and are given only where an element's atoms differ by 0.05 e or more.", "A Bader charge is not an oxidation state: in a salt it's usually smaller, and in an alloy it also counts how the atoms share the space.", "Our own script averages the atoms' charges, and gives any maximum of the density on a bond between two like atoms of a non-metal or metalloid to those atoms.", "Electrons between the atoms, as in an electride, count as an atom's unless the density has a maximum there.", "The values leave out spin–orbit coupling."], "structure": {"cell": {"a": 14.968, "b": 6.637, "c": 6.411}, "sites": [["Ca", "4c", 0.25, 0, 0.0639], ["Ca", "4d", 0.5009, 0.25, 0.25], ["Bi", "4d", 0.0702, 0.25, 0.25], ["Bi", "8e", 0.1518, 0.5686, 0.9195]], "relaxed_in": "r²SCAN+rVV10", "starting_structure": "a guess, made by putting other elements into another crystal's structure, and relaxing or resizing it with learned potentials"}, "values": {"mean_charges_e": {"Ca": 1.39, "Bi": -0.93}, "charges_of_unlike_sites_e": {"Bi1": -1.16, "Bi2": -0.81}, "mean_basin_volumes_Å3": {"Ca": 16.0, "Bi": 42.4}}, "ground_state": {"method": "r²SCAN+rVV10", "program": "our DFT code", "energy_above_hull_meV_per_atom": 8, "magnetic_order": "none"}, "run_times": {"this_property": ["Our DFT code, r²SCAN+rVV10 single point with Bader charges (20 atoms, 168 k-points): 33 s on 16 vCPUs (AMD EPYC)."]}}